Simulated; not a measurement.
{"material": "Ibam SiSe₂(100) on R-3m Bi₂Te₃(0001)", "family": "junctions of semiconductors and insulators", "design": {"substrate": "Bi2Te3", "film": "SiSe2", "fit": 1}, "method": "One abrupt interface between two stoichiometric slabs in vacuum, at 0 K, with the film strained to the substrate. Indices are on the axes of each space group's standard setting. Each crystal was relaxed beforehand in r²SCAN+rVV10 in VASP. The learned potential PET-MAD ranked its faces and endings, and with D3 chose the arrangement, and but for magnetic metals and some other magnets set the film's thinning and inner displacements and each slab's far face, which DFT holds as they are. r²SCAN+rVV10 in our DFT code (PAW, 480 eV, dipole correction) relaxed up to 6 Å on each side of the interface, and the same atoms of each slab alone, for up to three pairs of endings. The values are those of the pair with the highest work of separation less the cost of its two cuts, which is the potential's less what the bare slabs gain in DFT. Band edges are those of the unstrained bulk crystals in HSE06, plus any spin–orbit shift, lined up by the atoms' potentials in each slab's middle, and followed to the interface along any field there. The spin–orbit shifts of Bi₂Te₃ are HSE06's own, on that build. They're how far the whole zone's edges move, against the mean potential, when the coupling is turned on. The spin–orbit shifts of SiSe₂ are from r²SCAN in VASP.", "check_against_measurements": {"summary": "The valence offsets were compared with published measurements on 103 pairs, whatever face was measured, and the conduction offsets on 40, many of them derived from measured gaps. They were 0.91 and 0.93 eV off (root mean square). Half of the valence offsets were within 0.38 eV, but 19 missed by over 1 eV, and the worst by 3.9 eV. Sorted afterwards, those with a face that is said to be made neutral by a partly filled plane, or with a warning of a field, did no better than predicting no change, and those with a gap of over 6 eV were about 1.2 eV off. The work and the dipole are unchecked. About a fifth of the library was added after this comparison: most of its magnets, ordered alloys and semimetals, every crystal of over 24 atoms, and those with Pr, Nd or a noble gas.", "properties": {"valence offset": {"bar": "missed, with a mean error in a change of 0.92 eV, against a bar of 0.35 and 1.76 for predicting no change", "least_change_taken_as_resolved": "0.95 eV"}, "conduction offset": {"bar": "missed, with a mean error in a change of 0.70 eV, against a bar of 0.35 and 1.42 for predicting no change", "least_change_taken_as_resolved": "0.95 eV"}}}, "known_limit": "Our DFT code often warns that a k-mesh, which is shifted off Γ, lacks the crystal's symmetry. For 107 bulk crystals with that warning, the HSE06 gaps were within 0.1 eV of VASP's. Its effect on the slabs is untested.", "warnings": ["Nothing tests how far the two crystals would react in time, or whether this interface could be grown. Other faces, endings or oxygen contents can give very different values."], "caution": "Some of these results are doubtful; see the notes after them.", "substrate": {"formula": "Bi2Te3", "space_group": "R-3m", "lattice_lengths_A": [4.393, 4.393, 31.582], "face": "(0001)", "cells_in_the_ending": 1, "outer_planes_before_relaxing": "Te, Bi at 1.7 Å", "on_the_relaxed_bare_face": "each element's outermost atom lies at a depth of 0.0 Å for Te and 1.7 Å for Bi", "hse06_gap_eV": 0.08, "r2scan_rvv10_gap_without_spin_orbit_coupling_eV": 0.72, "spin_orbit_coupling_included": true, "bare_ionisation_energy_eV": 5.3, "bare_electron_affinity_eV": 5.21}, "film": {"formula": "SiSe2", "space_group": "Ibam", "lattice_lengths_A": [6.008, 9.642, 5.851], "face": "(100)", "cells_in_the_ending": 1, "outer_planes_before_relaxing": "Se₂, Si₂ at 1.3 Å, Se₂ at 2.6 Å", "on_the_relaxed_bare_face": "each element's outermost atom lies at a depth of 0.0 Å for Se and 1.3 Å for Si", "note": "The lattice lengths are the unstrained crystal's, and the bare levels the strained film's.", "hse06_gap_eV": 2.65, "r2scan_rvv10_gap_without_spin_orbit_coupling_eV": 2.04, "spin_orbit_coupling_included": true, "bare_ionisation_energy_eV": 6.21, "bare_electron_affinity_eV": 3.55}, "fit": "2 cells of SiSe₂(100) on 7 of Bi₂Te₃(0001), with [011] along [41-50], in 117.0 Å² and 177 atoms; the film is strained by +4.4% and −0.7% in the plane and −3.2% along its normal", "values": {"valence_offset_eV": -0.97, "conduction_offset_eV": 1.6, "work_of_separation_J_per_m2": 0.14, "shortest_distance_across_A": 3.74, "interface_dipole_eV": -0.06, "alignment": "straddling (type I), with the lower conduction edge in Bi₂Te₃ and the higher valence edge in Bi₂Te₃"}, "standard_errors": {}, "definitions": {"valence_offset_eV": "The film's valence edge less the substrate's.", "conduction_offset_eV": "The film's conduction edge less the substrate's.", "work_of_separation_J_per_m2": "The energy to part the interface into two relaxed slabs, with the film still strained.", "shortest_distance_across_A": "The shortest distance between an atom of the substrate and one of the film.", "interface_dipole_eV": "How far joining raises the film's levels against the substrate's, from where a common vacuum level puts them."}, "search": ["the learned potential PET-MAD, with D3's dispersion, relaxed 32 placings, and has a work of separation of 0.16 J/m² for this one", "Bi₂Te₃ ends, before relaxing and in one cell of its face, in Te, Bi at 1.7 Å", "SiSe₂ ends, before relaxing and in one cell of its face, in Se₂, Si₂ at 1.3 Å, Se₂ at 2.6 Å"], "other_endings": [], "bonding": "shortest distance across 3.74 Å (Se–Te, the film's atom first); contacts within 1.17 times their covalent radii and 0.7 Å of both atoms' shortest: none", "structure": {"cell_A": [[-2.197, 11.414, 0.0], [-8.786, -7.609, 0.0], [0.0, 0.0, 64.0]], "symbols": "Te Bi Te Bi Te Te Bi Te Bi Te Te Bi Te Bi Te Te Bi Te Bi Te Te Bi Te Bi Te Te Bi Te Bi Te Te Bi Te Bi Te Te Bi Te Bi Te Te Bi Te Bi Te Te Bi Te Bi Te Te Bi Te Bi Te Te Bi Te Bi Te Te Bi Te Bi Te Te Bi Te Bi Te Te Bi Te Bi Te Te Bi Te Bi Te Te Bi Te Bi Te Te Bi Te Bi Te Te Bi Te Bi Te Te Bi Te Bi Te Te Bi Te Bi Te Se Se Si Si Se Se Se Se Si Si Se Se Se Se Si Si Se Se Se Se Si Si Se Se Se Se Si Si Se Se Se Se Si Si Se Se Se Se Si Si Se Se Se Se Si Si Se Se Se Se Si Si Se Se Se Se Si Si Se Se Se Se Si Si Se Se Se Se Si Si Se Se", "substrate_atoms": 105, "positions_from_the_learned_potential_A": [[-6.58, -3.8, 7.62], [-4.39, -2.53, 9.33], [-6.59, -1.26, 11.39], [-6.59, -3.8, 13.43], [-4.39, -2.54, 15.15], [-6.59, -1.27, 18.16], [-4.39, -0.0, 19.88], [-4.39, -2.54, 21.92], [-6.59, -1.27, 23.96], [-4.39, -0.0, 25.68], [-4.39, -2.54, 28.69], [-6.59, -1.27, 30.41], [-6.6, -3.81, 32.45], [-4.4, -2.54, 34.49], [-6.6, -1.28, 36.21], [-8.78, 0.0, 7.62], [-6.58, 1.27, 9.33], [-8.78, 2.54, 11.39], [-8.79, 0.0, 13.43], [-6.59, 1.27, 15.15], [-8.79, 2.54, 18.16], [-6.59, 3.8, 19.88], [-6.59, 1.27, 21.92], [-8.79, 2.54, 23.96], [-6.59, 3.8, 25.68], [-6.59, 1.27, 28.69], [-8.79, 2.54, 30.41], [-8.8, -0.01, 32.45], [-6.6, 1.26, 34.49], [-8.78, 2.5, 36.19], [-4.39, 0.0, 7.62], [-2.19, 1.27, 9.33], [-4.39, 2.54, 11.39], [-4.39, 0.0, 13.43], [-2.2, 1.27, 15.15], [-4.39, 2.54, 18.16], [-2.2, 3.8, 19.88], [-2.2, 1.27, 21.92], [-4.39, 2.54, 23.96], [-2.2, 3.8, 25.68], [-2.2, 1.27, 28.69], [-4.39, 2.54, 30.41], [-4.38, 0.0, 32.44], [-2.2, 1.27, 34.51], [-4.41, 2.57, 36.18], [-6.58, 3.81, 7.62], [-4.39, 5.08, 9.33], [-6.59, 6.34, 11.39], [-6.59, 3.8, 13.43], [-4.39, 5.07, 15.15], [-6.59, 6.34, 18.16], [-4.39, 7.61, 19.88], [-4.39, 5.07, 21.92], [-6.59, 6.34, 23.96], [-4.39, 7.61, 25.68], [-4.39, 5.07, 28.69], [-6.59, 6.34, 30.41], [-6.58, 3.8, 32.44], [-4.39, 5.09, 34.49], [-6.59, 6.36, 36.21], [-10.98, 3.81, 7.62], [-8.78, 5.08, 9.33], [-8.78, -5.07, 11.39], [-8.79, -7.61, 13.43], [-8.79, 5.07, 15.15], [-8.79, -5.07, 18.16], [-6.59, -3.8, 19.88], [-8.79, 5.07, 21.92], [-8.79, -5.07, 23.96], [-6.59, -3.8, 25.68], [-8.79, 5.07, 28.69], [-8.79, -5.07, 30.41], [-2.2, 11.41, 32.46], [-8.78, 5.06, 34.5], [-8.76, -5.09, 36.22], [-2.19, 3.81, 7.62], [-8.78, -2.53, 9.33], [-2.19, 6.34, 11.39], [-2.2, 3.8, 13.43], [-8.79, -2.54, 15.15], [-2.2, 6.34, 18.16], [-8.79, -0.0, 19.88], [-8.79, -2.54, 21.92], [-2.2, 6.34, 23.96], [-8.79, -0.0, 25.68], [-8.79, -2.54, 28.69], [-2.2, 6.34, 30.41], [-2.2, 3.8, 32.44], [-8.8, -2.55, 34.52], [-2.2, 6.33, 36.25], [-4.39, 7.61, 7.62], [-2.19, 8.88, 9.33], [-2.19, -1.26, 11.39], [-4.39, 7.61, 13.43], [-2.2, 8.88, 15.15], [-2.2, -1.27, 18.16], [-0.0, -0.0, 19.88], [-2.2, 8.88, 21.92], [-2.2, -1.27, 23.96], [-0.0, -0.0, 25.68], [-2.2, 8.88, 28.69], [-2.2, -1.27, 30.41], [-4.41, 7.62, 32.42], [-2.21, 8.86, 34.52], [-2.24, -1.26, 36.21], [-7.27, -3.91, 56.38], [-9.22, -0.65, 56.37], [-8.25, -2.28, 55.11], [-2.21, 6.28, 55.11], [-6.47, -1.59, 53.87], [-1.24, 4.62, 53.88], [-8.39, 1.82, 53.43], [-8.14, -6.36, 53.43], [-3.87, 1.53, 52.16], [-1.13, 0.58, 52.16], [-2.1, 2.22, 50.9], [-2.35, 10.36, 50.9], [-4.0, 5.6, 50.52], [-9.24, -0.64, 50.52], [-8.27, -2.27, 49.26], [-2.23, 6.29, 49.25], [-3.2, 7.92, 47.99], [-1.25, 4.65, 47.99], [-8.39, 1.8, 47.61], [-4.85, 3.16, 47.61], [-3.87, 1.53, 46.35], [-1.13, 0.58, 46.34], [-2.1, 2.22, 45.08], [-2.35, 10.36, 45.08], [-4.0, 5.6, 44.7], [-9.24, -0.64, 44.7], [-8.26, -2.27, 43.44], [-2.22, 6.28, 43.44], [-3.2, 7.9, 42.16], [-1.24, 4.67, 42.16], [-8.39, 1.8, 41.79], [-4.77, 3.11, 41.82], [-3.85, 1.46, 40.54], [-1.08, 0.56, 40.47], [-2.12, 2.17, 39.24], [-2.23, 10.39, 39.21], [-3.98, 5.6, 56.38], [-3.73, -2.56, 56.37], [-4.95, 7.23, 55.11], [-5.5, -3.24, 55.11], [-3.17, 7.92, 53.87], [-6.73, 6.52, 53.88], [-2.89, -0.09, 53.43], [-4.85, 3.15, 53.43], [-9.36, 3.43, 52.16], [-6.62, 2.48, 52.16], [-7.59, 4.12, 50.9], [-5.65, 0.85, 50.9], [-7.29, -3.91, 50.52], [-3.75, -2.54, 50.52], [-4.97, 7.24, 49.26], [-5.52, -3.22, 49.25], [-6.49, -1.59, 47.99], [-6.74, 6.55, 47.99], [-2.9, -0.11, 47.61], [-8.14, -6.35, 47.61], [-9.36, 3.43, 46.35], [-6.62, 2.48, 46.34], [-7.59, 4.12, 45.08], [-5.65, 0.85, 45.08], [-7.29, -3.91, 44.7], [-3.75, -2.54, 44.7], [-4.97, 7.24, 43.44], [-5.52, -3.23, 43.44], [-6.5, -1.61, 42.17], [-6.74, 6.58, 42.16], [-2.84, -0.22, 41.7], [-8.11, -6.28, 41.71], [-9.29, 3.47, 40.53], [-6.57, 2.46, 40.59], [-7.46, 4.15, 39.36], [-5.67, 0.77, 39.35]], "relaxed_positions_A": [[-6.58, -3.8, 7.62], [-4.39, -2.53, 9.33], [-6.59, -1.26, 11.39], [-6.59, -3.8, 13.43], [-4.39, -2.54, 15.15], [-6.59, -1.27, 18.16], [-4.39, 0.0, 19.88], [-4.39, -2.54, 21.92], [-6.59, -1.27, 23.96], [-4.39, 0.0, 25.68], [-4.39, -2.54, 28.69], [-6.59, -1.27, 30.41], [-6.6, -3.82, 32.45], [-4.4, -2.54, 34.48], [-6.59, -1.28, 36.19], [-8.78, 0.0, 7.62], [-6.58, 1.27, 9.33], [-8.78, 2.54, 11.39], [-8.79, 0.0, 13.43], [-6.59, 1.27, 15.15], [-8.79, 2.54, 18.16], [-6.59, 3.8, 19.88], [-6.59, 1.27, 21.92], [-8.79, 2.54, 23.96], [-6.59, 3.8, 25.68], [-6.59, 1.27, 28.69], [-8.79, 2.54, 30.41], [-8.8, -0.01, 32.46], [-6.59, 1.26, 34.48], [-8.78, 2.5, 36.18], [-4.39, 0.0, 7.62], [-2.19, 1.27, 9.33], [-4.39, 2.54, 11.39], [-4.39, 0.0, 13.43], [-2.2, 1.27, 15.15], [-4.39, 2.54, 18.16], [-2.2, 3.8, 19.88], [-2.2, 1.27, 21.92], [-4.39, 2.54, 23.96], [-2.2, 3.8, 25.68], [-2.2, 1.27, 28.69], [-4.39, 2.54, 30.41], [-4.38, 0.0, 32.44], [-2.2, 1.28, 34.5], [-4.4, 2.57, 36.18], [-6.58, 3.81, 7.62], [-4.39, 5.08, 9.33], [-6.59, 6.34, 11.39], [-6.59, 3.8, 13.43], [-4.39, 5.07, 15.15], [-6.59, 6.34, 18.16], [-4.39, 7.61, 19.88], [-4.39, 5.07, 21.92], [-6.59, 6.34, 23.96], [-4.39, 7.61, 25.68], [-4.39, 5.07, 28.69], [-6.59, 6.34, 30.41], [-6.58, 3.8, 32.45], [-4.39, 5.09, 34.48], [-6.58, 6.35, 36.2], [-10.98, 3.81, 7.62], [-8.78, 5.08, 9.33], [-8.78, -5.07, 11.39], [-8.79, -7.61, 13.43], [-8.79, 5.07, 15.15], [-8.79, -5.07, 18.16], [-6.59, -3.8, 19.88], [-8.79, 5.07, 21.92], [-8.79, -5.07, 23.96], [-6.59, -3.8, 25.68], [-8.79, 5.07, 28.69], [-8.79, -5.07, 30.41], [-2.2, 11.41, 32.46], [-8.77, 5.07, 34.49], [-8.75, -5.09, 36.21], [-2.19, 3.81, 7.62], [-8.78, -2.53, 9.33], [-2.19, 6.34, 11.39], [-2.2, 3.8, 13.43], [-8.79, -2.54, 15.15], [-2.2, 6.34, 18.16], [-8.79, 0.0, 19.88], [-8.79, -2.54, 21.92], [-2.2, 6.34, 23.96], [-8.79, 0.0, 25.68], [-8.79, -2.54, 28.69], [-2.2, 6.34, 30.41], [-2.2, 3.8, 32.45], [-8.79, -2.54, 34.5], [-2.2, 6.33, 36.22], [-4.39, 7.61, 7.62], [-2.19, 8.88, 9.33], [-2.19, -1.26, 11.39], [-4.39, 7.61, 13.43], [-2.2, 8.88, 15.15], [-2.2, -1.27, 18.16], [0.0, 0.0, 19.88], [-2.2, 8.88, 21.92], [-2.2, -1.27, 23.96], [0.0, 0.0, 25.68], [-2.2, 8.88, 28.69], [-2.2, -1.27, 30.41], [-4.4, 7.62, 32.43], [-2.21, 8.87, 34.5], [-2.23, -1.26, 36.2], [-7.27, -3.91, 56.37], [-9.21, -0.65, 56.36], [-8.24, -2.29, 55.11], [-2.2, 6.28, 55.11], [-6.46, -1.59, 53.86], [-1.24, 4.62, 53.87], [-8.38, 1.81, 53.43], [-8.14, -6.36, 53.42], [-3.87, 1.53, 52.16], [-1.12, 0.58, 52.15], [-2.1, 2.22, 50.9], [-2.35, 10.36, 50.9], [-3.99, 5.6, 50.51], [-9.24, -0.64, 50.51], [-8.26, -2.28, 49.25], [-2.22, 6.29, 49.25], [-3.19, 7.92, 47.99], [-1.25, 4.65, 47.99], [-8.38, 1.8, 47.6], [-4.84, 3.16, 47.6], [-3.87, 1.53, 46.34], [-1.12, 0.58, 46.34], [-2.1, 2.22, 45.08], [-2.35, 10.36, 45.08], [-3.99, 5.6, 44.69], [-9.24, -0.64, 44.69], [-8.26, -2.28, 43.43], [-2.22, 6.28, 43.43], [-3.2, 7.9, 42.15], [-1.24, 4.67, 42.15], [-8.39, 1.8, 41.81], [-4.76, 3.12, 41.83], [-3.85, 1.46, 40.55], [-1.08, 0.56, 40.48], [-2.12, 2.17, 39.24], [-2.24, 10.39, 39.22], [-3.97, 5.6, 56.37], [-3.72, -2.56, 56.36], [-4.95, 7.23, 55.11], [-5.5, -3.24, 55.11], [-3.17, 7.92, 53.86], [-6.73, 6.52, 53.87], [-2.89, -0.09, 53.43], [-4.84, 3.15, 53.42], [-9.36, 3.43, 52.16], [-6.61, 2.48, 52.15], [-7.59, 4.12, 50.9], [-5.64, 0.84, 50.9], [-7.29, -3.91, 50.51], [-3.74, -2.54, 50.51], [-4.97, 7.24, 49.25], [-5.52, -3.23, 49.25], [-6.49, -1.59, 47.99], [-6.74, 6.55, 47.99], [-2.89, -0.11, 47.6], [-8.14, -6.35, 47.6], [-9.36, 3.43, 46.34], [-6.61, 2.48, 46.34], [-7.59, 4.12, 45.08], [-5.64, 0.84, 45.08], [-7.29, -3.91, 44.69], [-3.74, -2.54, 44.69], [-4.96, 7.24, 43.43], [-5.51, -3.23, 43.43], [-6.49, -1.61, 42.16], [-6.73, 6.57, 42.15], [-2.84, -0.21, 41.73], [-8.11, -6.28, 41.73], [-9.29, 3.47, 40.54], [-6.57, 2.46, 40.6], [-7.46, 4.16, 39.37], [-5.67, 0.78, 39.36]], "largest_force_eV_per_A": 0.019}, "notes_on_the_results": {"warnings": ["Spin–orbit coupling may close or invert Bi₂Te₃'s gap, so its edges may be out by a few tenths of an eV.", "The comparison with measurements had no search of the whole zone, and took every spin–orbit shift from r²SCAN, so it doesn't test how the edges of Bi₂Te₃ are found here."]}, "run_times": ["structure search with the learned potential PET-MAD and D3 (177 atoms): 287 s on 16 vCPUs (AMD EPYC).", "r²SCAN+rVV10 potentials and edges of a bulk crystal in our DFT code, 2 runs (5 to 6 atoms): 6 to 7 s each on 16 vCPUs (AMD EPYC).", "HSE06 band edges of a bulk crystal in our DFT code, 2 runs (5 to 6 atoms): 10 to 11 s each on 16 vCPUs (AMD EPYC).", "r²SCAN+rVV10 relaxation of a slab in our DFT code, 3 runs (72 to 177 atoms): 43 to 564 s each on 16 vCPUs (AMD EPYC).", "r²SCAN+rVV10 single point of a slab in our DFT code, 3 runs (72 to 177 atoms): 60 to 284 s each on 16 vCPUs (AMD EPYC, Intel Xeon).", "HSE06 band edges of Bi₂Te₃, at listed points and over the zone, in our DFT code (5 atoms): 14 s on 16 vCPUs (AMD EPYC).", "HSE06 band edges of Bi₂Te₃ over the zone, without and with spin–orbit coupling, each started from r²SCAN, in our DFT code (5 atoms): 174 s on 16 vCPUs (Intel Xeon).", "HSE06 band edges of SiSe₂, at listed points and over the zone, in our DFT code (6 atoms): 18 s on 16 vCPUs (Intel Xeon)."]}